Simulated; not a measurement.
{"title": "Diffusion of Mo through Ti₃SiC₂, as an interstitial", "series": ["Guests in Ti₃SiC₂, between the sites", "Mo in conducting carbides, between the sites"], "method": "Plane-wave PAW DFT in our DFT code, in a neutral periodic cell of the ideal crystal, of fixed size, at 0 K, with no zero-point energy or spin–orbit coupling. The learned potential PET-OMat-S 1.0 proposed starting structures, and gives none of the values. r²SCAN relaxed them with quicker settings: a 2×2×2 k-mesh, a smearing of 0.2 eV, coarser grids, larger cores for a host's late metals, and plane waves that fade out around 390 eV. r²SCAN's energies are single points at those structures, on a 6×6×4 mesh (interpolated from a coarser one) with that cutoff at 450 eV and a search for lower electronic and magnetic states, and are extrapolated from a smearing of 0.1 eV to none. PBEsol, RPBE and optB86b-vdW gave single points on the coarse mesh, with spin only where r²SCAN has moments and with those structures stretched to each one's own lattice, and take r²SCAN's correction for the mesh. HSE06 did likewise at r²SCAN's lattice, for r²SCAN's lowest form and highest saddle alone, though a hybrid on so coarse a mesh is unreliable in a conductor.", "search": "The potential found 19 forms and tried 70 paths between them. r²SCAN then made 20 relaxations, screened the saddles that could matter by single points, and made 15 climbing-image elastic bands, from bent starts. No saddle's vibrations were calculated. The search lets the guest push out a host atom that stays near, but adds no other defect to the ideal crystal. This is diffusion through the perfect lattice, while in a real film grain boundaries are often much faster.", "definitions": "The migration barrier is the highest saddle of the lowest path found on which the guest can travel without end, over the defect's lowest form. The highest saddle over the guest's own element is the solution energy plus the barrier. The guest comes from body-centred cubic Mo. The host's formation energy takes its carbon from diamond. A relaxation volume is by how much the defect would swell the crystal at a fixed shape (which the bulk modulus also assumes), and directions are on the conventional cell's three axes.", "known_errors": "Interstitials' barriers in compounds haven't been checked against measurements. In tests, a final mesh 1.6 times as dense moved 9 barriers by 0.01 eV on average (0.4% of their size, and 0.03 eV at most), and 21 vacancies' formation energies by 0.03 eV on average (1.4% of their size, and 0.13 eV at most). Cells of twice the size moved 14 barriers by 0.09 eV on average (3.0% of their size, and 0.39 eV at most), and 12 vacancies' formation energies by 0.07 eV on average (2.3% of their size, and 0.29 eV at most). VASP in our DFT code's place moved 7 barriers by 0.01 eV on average (0.3% of their size, and 0.02 eV at most), and 4 vacancies' formation energies by 0.01 eV on average (0.3% of their size, and 0.02 eV at most). The search can miss a lower path or form. Of 53 routes that a test searched again, twice as hard and with other potentials, 4 ended with a saddle or a resting form over 0.1 eV lower, and 2 with one that much higher, by up to 23% of the barrier. ", "host": {"name": "Ti₃SiC₂", "structure": "layered MAX phase", "space_group": "P6_3/mmc (194)", "r²SCAN lattice constants, Å": [3.067, 3.067, 17.681], "r²SCAN bulk modulus, GPa": 193, "supercell": "192 sites, at least 12.27 Å from their images", "formation energy, eV per atom": {"r²SCAN": -0.97, "PBEsol": -0.93, "RPBE": -0.86, "optB86b-vdW": -0.93}, "r²SCAN mean Bader charges, e": {"Ti": 1.63, "Si": -1.05, "C": -1.92}}, "values": {"migration barrier, eV": {"r²SCAN": 0.54, "PBEsol": 0.61, "RPBE": 0.56, "optB86b-vdW": 0.64, "HSE06": 0.64}, "solution energy, eV": {"r²SCAN": 2.09, "PBEsol": 2.27, "RPBE": 2.11, "optB86b-vdW": 2.3}, "highest saddle over the guest's own element, eV": {"r²SCAN": 2.64, "PBEsol": 2.88, "RPBE": 2.67, "optB86b-vdW": 2.94}, "directions": "That barrier is for travel within the (0 0 1) plane or any equivalent. No way in all three dimensions was established.", "agreement": "r²SCAN, PBEsol, RPBE and optB86b-vdW put the migration barrier from 0.54 to 0.64 eV, a spread of 19% of r²SCAN's value."}, "rates": {"about": "Each is log₁₀ of a rate in s⁻¹, as ν exp(−E/kT) with that functional's energy. ν is 3.7 THz, the frequency in a sine-shaped well of the limiting hop's r²SCAN height, length and mass. That leaves out the entropy and the number of equivalent hops, which can add two or more decades, and an error of 0.1 eV is 0.75 decades at 400 °C.", "one interstitial's passages over the highest saddle": {"100 °C": {"r²SCAN": 5.3, "PBEsol": 4.3, "RPBE": 5.0, "optB86b-vdW": 4.0}, "400 °C": {"r²SCAN": 8.5, "PBEsol": 8.0, "RPBE": 8.4, "optB86b-vdW": 7.8}, "800 °C": {"r²SCAN": 10.0, "PBEsol": 9.7, "RPBE": 9.9, "optB86b-vdW": 9.6}}}, "the lowest form, in r²SCAN": {"form": "The guest lies off the sites, 0.94 Å from the nearest. Empty or shared sites: Si (0.9 Å from the guest), Si (3.4 Å from the guest). An atom of Si (2.4 Å from the guest) lies off the sites, 2.3 Å from an atom of Si. An atom of Si (4.2 Å from the guest) lies off the sites, 2.39 Å from an atom of Si.", "guest's nearest atoms' distances, Å": {"Si": [2.36, 2.47, 2.55, 2.74], "Ti": [2.54, 2.54, 2.69, 2.69]}, "guest's Bader charge, e": -0.62, "guest's Bader volume, Å³": 18.8, "guest's moment, μB": 0.0, "relaxation volume, Å³": 14.7, "atoms around the guest (x y z from it, Å)": "Si 1.64 -1.70 0.00; Si -1.50 1.96 0.00; Ti -1.36 -0.02 2.14; Ti -1.36 -0.02 -2.14; Si 1.79 1.81 0.00; Ti 1.73 -0.03 2.06; Ti 1.73 -0.03 -2.06; Si -2.60 -0.88 0.00; C 0.21 0.85 3.19; C 0.21 0.85 -3.19; Ti 0.18 2.61 -2.03; Ti 0.18 2.61 2.03; Ti 0.20 -2.69 2.01; Ti 0.20 -2.69 -2.01"}, "the highest saddle, in r²SCAN": {"on a hop in which": "the guest moves 1.41 Å", "guest's nearest atoms' distances, Å": {"Si": [2.41, 2.55, 2.6, 2.81, 2.98], "Ti": [2.47, 2.47, 2.93, 2.93, 3.0, 3.0]}, "guest's Bader charge, e": -0.54, "guest's Bader volume, Å³": 18.6, "guest's moment, μB": 0.0, "relaxation volume, Å³": 15.0, "atoms around the guest (x y z from it, Å)": "Si -2.16 -1.09 0.00; Ti 1.00 0.68 -2.15; Ti 1.00 0.68 2.15; Si 2.55 -0.11 0.00; Si 1.05 2.37 0.00; Si 0.94 -2.64 0.00; Ti -0.58 -2.00 -2.07; Ti -0.59 -2.00 2.07; Si -1.89 2.30 0.00; Ti -2.08 0.63 -2.07; Ti -2.08 0.63 2.07"}, "path": {"about": "Energies here are r²SCAN's with the quicker settings, over form A, which is the lowest with the final ones. These hops can be repeated without end, and each round advances the guest by 2.66 Å along [1 2 0] on average.", "forms": {"A": {"energy, eV": 0.0, "form": "The guest lies off the sites, 0.94 Å from the nearest. Empty or shared sites: Si (0.9 Å from the guest), Si (3.4 Å from the guest). An atom of Si (2.4 Å from the guest) lies off the sites, 2.3 Å from an atom of Si. An atom of Si (4.2 Å from the guest) lies off the sites, 2.39 Å from an atom of Si."}}, "hops": [{"from": "A", "to": "A", "in which": "an atom of Si moves 1.42 Å, an atom of Si moves 1.42 Å and the guest moves 1.28 Å", "top, eV": 0.42}, {"from": "A", "to": "A", "in which": "an atom of Si moves 2.62 Å, an atom of Si moves 1.95 Å, an atom of Si moves 1.95 Å, an atom of Si moves 1.06 Å and an atom of Si moves 1.06 Å", "top, eV": 0.53}, {"from": "A", "to": "A", "in which": "the guest moves 1.41 Å", "top, eV": 0.58}]}, "run_times": ["r²SCAN relaxation of the perfect supercell, in our DFT code (192 atoms): 189 s on 16 vCPUs (AMD EPYC).", "r²SCAN single points at the full cutoff, on the fine mesh with a search for lower electronic states, and on the coarse mesh, in our DFT code (192 atoms): 899 s on 32 vCPUs (AMD EPYC).", "single points in PBEsol, RPBE, optB86b-vdW, in our DFT code (192 atoms): 313 s on 8 vCPUs (AMD EPYC).", "relaxations of a reference crystal or molecule in each functional, in our DFT code, 10 runs (1 to 12 atoms): 5 to 29 s each on 8 vCPUs (AMD EPYC).", "a search for forms and paths with the learned potential PET-OMat-S 1.0, which only proposes structures (193 atoms): 1,270 s on 8 vCPUs (Intel Xeon).", "a stretch of the search for the lowest path, which is many r²SCAN relaxations and elastic bands, in our DFT code, 10 runs (193 atoms): 2,811 to 7,832 s each on 16 vCPUs (AMD EPYC, AMD EPYC 9755, Intel Xeon).", "a stretch of the search for the lowest path, which is many r²SCAN relaxations and elastic bands, in our DFT code: 2 s on one H100.", "r²SCAN single points at the full cutoff, on the fine mesh with a search for lower electronic states, and on the coarse mesh, in our DFT code, 4 runs (193 atoms): 56 to 80 s each on one H100.", "single points in PBEsol, RPBE, optB86b-vdW, in our DFT code (193 atoms): 54 s on one H100.", "single points in HSE06, in our DFT code (193 atoms): 83 s on one H100."]}